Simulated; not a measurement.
{"material": "F-43m ZnS(110) on F-43m GaSb(110)", "family": "junctions of semiconductors and insulators", "design": {"substrate": "GaSb", "film": "ZnS", "fit": 1}, "method": "One abrupt interface between two stoichiometric slabs in vacuum, at 0 K, with the film strained to the substrate. Indices are on the axes of each space group's standard setting. Each crystal was relaxed beforehand in r²SCAN+rVV10 in VASP. The learned potential PET-MAD ranked its faces and endings, and with D3 chose the arrangement, and but for magnetic metals and some other magnets set the film's thinning and inner displacements and each slab's far face, which DFT holds as they are. r²SCAN+rVV10 in our DFT code (PAW, 480 eV, dipole correction) relaxed up to 6 Å on each side of the interface, and the same atoms of each slab alone, for up to three pairs of endings. The values are those of the pair with the highest work of separation less the cost of its two cuts, which is the potential's less what the bare slabs gain in DFT. Band edges are those of the unstrained bulk crystals in HSE06, plus any spin–orbit shift from r²SCAN in VASP, lined up by the atoms' potentials in each slab's middle, and followed to the interface along any field there.", "check_against_measurements": {"summary": "The valence offsets were compared with published measurements on 103 pairs, whatever face was measured, and the conduction offsets on 40, many of them derived from measured gaps. They were 0.91 and 0.93 eV off (root mean square). Half of the valence offsets were within 0.38 eV, but 19 missed by over 1 eV, and the worst by 3.9 eV. Sorted afterwards, those with a face that is said to be made neutral by a partly filled plane, or with a warning of a field, did no better than predicting no change, and those with a gap of over 6 eV were about 1.2 eV off. The work and the dipole are unchecked. About a fifth of the library was added after this comparison: most of its magnets, ordered alloys and semimetals, every crystal of over 24 atoms, and those with Pr, Nd or a noble gas.", "properties": {"valence offset": {"bar": "missed, with a mean error in a change of 0.92 eV, against a bar of 0.35 and 1.76 for predicting no change", "least_change_taken_as_resolved": "0.95 eV"}, "conduction offset": {"bar": "missed, with a mean error in a change of 0.70 eV, against a bar of 0.35 and 1.42 for predicting no change", "least_change_taken_as_resolved": "0.95 eV"}}}, "known_limit": "Our DFT code often warns that a k-mesh, which is shifted off Γ, lacks the crystal's symmetry. For 107 bulk crystals with that warning, the HSE06 gaps were within 0.1 eV of VASP's. Its effect on the slabs is untested.", "warnings": ["Nothing tests how far the two crystals would react in time, or whether this interface could be grown. Other faces, endings or oxygen contents can give very different values."], "substrate": {"formula": "GaSb", "space_group": "F-43m", "lattice_lengths_A": [6.11, 6.11, 6.11], "face": "(110)", "cells_in_the_ending": 1, "outer_planes_before_relaxing": "GaSb, GaSb at 2.2 Å", "on_the_relaxed_bare_face": "each element's outermost atom lies at a depth of 0.0 Å for Sb and 0.8 Å for Ga", "hse06_gap_eV": 0.61, "r2scan_rvv10_gap_without_spin_orbit_coupling_eV": 0.49, "spin_orbit_coupling_included": true, "bare_ionisation_energy_eV": 4.57, "bare_electron_affinity_eV": 3.95}, "film": {"formula": "ZnS", "space_group": "F-43m", "lattice_lengths_A": [5.37, 5.37, 5.37], "face": "(110)", "cells_in_the_ending": 1, "outer_planes_before_relaxing": "ZnS, ZnS at 1.9 Å", "on_the_relaxed_bare_face": "each element's outermost atom lies at a depth of 0.0 Å for S and 0.6 Å for Zn", "note": "The lattice lengths are the unstrained crystal's, and the bare levels the strained film's.", "hse06_gap_eV": 3.4, "r2scan_rvv10_gap_without_spin_orbit_coupling_eV": 2.7, "spin_orbit_coupling_included": true, "bare_ionisation_energy_eV": 6.78, "bare_electron_affinity_eV": 3.37}, "fit": "4 cells of ZnS(110) on 3 of GaSb(110), with [1-10] along [1-1-2], in 79.2 Å² and 146 atoms; the film is strained by −1.5% and −1.5% in the plane and +1.3% along its normal", "values": {"valence_offset_eV": -1.84, "conduction_offset_eV": 0.95, "work_of_separation_J_per_m2": 0.36, "shortest_distance_across_A": 2.39, "interface_dipole_eV": 0.36, "alignment": "straddling (type I), with the lower conduction edge in GaSb and the higher valence edge in GaSb"}, "standard_errors": {}, "definitions": {"valence_offset_eV": "The film's valence edge less the substrate's.", "conduction_offset_eV": "The film's conduction edge less the substrate's.", "work_of_separation_J_per_m2": "The energy to part the interface into two relaxed slabs, with the film still strained.", "shortest_distance_across_A": "The shortest distance between an atom of the substrate and one of the film.", "interface_dipole_eV": "How far joining raises the film's levels against the substrate's, from where a common vacuum level puts them."}, "search": ["the learned potential PET-MAD, with D3's dispersion, relaxed 32 placings, and has a work of separation of 0.33 J/m² for this one", "GaSb ends, before relaxing and in one cell of its face, in GaSb, GaSb at 2.2 Å", "ZnS ends, before relaxing and in one cell of its face, in ZnS, ZnS at 1.9 Å"], "other_endings": [], "bonding": "shortest distance across 2.39 Å (S–Ga, the film's atom first); contacts within 1.17 times their covalent radii and 0.7 Å of both atoms' shortest: S–Ga 1.3 per nm² at 2.39 Å, Zn–Ga 1.3 per nm² at 2.41 Å, S–Sb 1.3 per nm² at 2.56 Å, Zn–Sb 2.5 per nm² at 2.62–2.64 Å", "structure": {"cell_A": [[4.32, 6.11, 0.0], [-8.64, 6.11, 0.0], [0.0, 0.0, 56.0]], "symbols": "Ga Sb Ga Sb Ga Sb Ga Sb Ga Sb Ga Sb Ga Sb Ga Sb Ga Sb Ga Sb Ga Sb Ga Sb Ga Sb Ga Sb Ga Sb Ga Sb Ga Sb Ga Sb Ga Sb Ga Sb Ga Sb Ga Sb Ga Sb Ga Sb Ga Sb Ga Sb Ga Sb Ga Sb Ga Sb Ga Sb Ga Sb Ga Sb Ga Sb Zn S Zn S Zn S Zn S Zn S Zn S Zn S Zn S Zn S Zn S Zn S Zn S Zn S Zn S Zn S Zn S Zn S Zn S Zn S Zn S Zn S Zn S Zn S Zn S Zn S Zn S Zn S Zn S Zn S Zn S Zn S Zn S Zn S Zn S Zn S Zn S Zn S Zn S Zn S Zn S", "substrate_atoms": 66, "positions_from_the_learned_potential_A": [[-0.01, 6.57, 8.02], [-2.17, 7.85, 7.24], [-2.16, 9.14, 9.58], [-4.32, 4.57, 9.7], [-4.32, 6.12, 11.85], [-2.16, 7.66, 11.81], [-2.16, 9.16, 13.99], [-4.32, 10.69, 13.99], [-4.32, 6.11, 16.15], [-2.16, 7.64, 16.15], [-2.16, 9.16, 18.31], [-4.32, 10.69, 18.31], [-4.32, 6.11, 20.47], [-2.16, 7.64, 20.47], [-2.16, 9.16, 22.63], [-4.32, 10.69, 22.63], [-4.32, 6.07, 24.83], [-2.18, 7.6, 24.75], [-2.19, 9.12, 26.87], [-4.26, 10.73, 26.91], [-4.27, 5.78, 29.23], [-2.44, 7.73, 29.05], [-4.33, 6.57, 8.02], [-6.49, 7.85, 7.24], [-6.48, 9.14, 9.58], [-4.32, 10.68, 9.7], [0.0, 0.01, 11.85], [-6.48, 7.66, 11.81], [-6.48, 9.16, 13.99], [0.0, 4.58, 13.99], [0.0, 0.0, 16.15], [-6.48, 7.64, 16.15], [2.16, 3.05, 18.31], [0.0, 4.58, 18.31], [0.0, 0.0, 20.47], [-6.48, 7.64, 20.47], [-6.48, 9.16, 22.63], [0.0, 4.58, 22.63], [0.02, 0.04, 24.76], [-6.46, 7.68, 24.84], [2.13, 3.3, 26.9], [-0.12, 4.64, 27.02], [-8.45, 6.14, 29.06], [-6.27, 7.61, 28.78], [-0.01, 0.46, 8.02], [-2.17, 1.74, 7.24], [-2.16, 3.03, 9.58], [0.0, 4.57, 9.7], [0.0, 6.12, 11.85], [-2.16, 1.55, 11.81], [-2.16, 3.05, 13.99], [-4.32, 4.58, 13.99], [0.0, 6.11, 16.15], [2.16, 7.64, 16.15], [-2.16, 3.05, 18.31], [-4.32, 4.58, 18.31], [0.0, 6.11, 20.47], [2.16, 7.64, 20.47], [-2.16, 3.05, 22.63], [-4.32, 4.58, 22.63], [-0.02, 6.1, 24.8], [2.15, 7.61, 24.77], [-2.16, 2.94, 26.97], [-4.32, 4.47, 26.95], [-0.19, 6.42, 29.03], [-1.99, 1.43, 29.15], [-0.69, 9.27, 48.18], [-4.81, 5.3, 48.76], [0.71, 5.99, 46.79], [0.68, 8.3, 46.67], [-0.39, 9.05, 44.75], [-2.58, 8.31, 44.8], [-5.78, 5.99, 42.86], [0.68, 8.3, 42.86], [-0.38, 9.04, 40.94], [-4.72, 5.24, 40.94], [0.7, 5.99, 39.01], [0.68, 8.3, 39.01], [-0.38, 9.04, 37.09], [-2.56, 8.3, 37.09], [0.72, 5.97, 35.19], [0.71, 8.27, 35.23], [-0.52, 9.14, 33.5], [-2.65, 8.29, 33.26], [0.51, 6.34, 31.92], [0.38, 8.53, 31.54], [3.63, 6.21, 48.18], [-0.49, 2.25, 48.76], [-3.61, 9.04, 46.79], [-3.64, 11.35, 46.67], [3.93, 6.0, 44.75], [1.74, 5.25, 44.8], [-1.46, 2.93, 42.86], [-3.64, 11.35, 42.86], [3.94, 5.99, 40.94], [-0.4, 2.19, 40.94], [-3.62, 9.04, 39.01], [-3.64, 11.35, 39.01], [3.94, 5.99, 37.09], [1.76, 5.24, 37.09], [-3.68, 9.04, 35.19], [-3.63, 11.35, 35.14], [4.07, 5.96, 33.14], [1.87, 5.22, 33.28], [-3.46, 8.93, 31.16], [-3.54, 11.27, 31.18], [-2.85, 6.21, 48.18], [-2.65, 8.36, 48.76], [-1.45, 2.93, 46.79], [-1.48, 5.24, 46.67], [-2.55, 6.0, 44.75], [-4.74, 5.25, 44.8], [-3.62, 9.04, 42.86], [-1.48, 5.24, 42.86], [-2.54, 5.99, 40.94], [-2.56, 8.3, 40.94], [-1.46, 2.93, 39.01], [-1.48, 5.24, 39.01], [-2.54, 5.99, 37.09], [-4.72, 5.24, 37.09], [-1.43, 2.91, 35.14], [-1.46, 5.23, 35.13], [-2.48, 5.98, 33.16], [-4.69, 5.31, 33.35], [-1.7, 2.91, 31.32], [-1.31, 5.2, 31.21], [1.47, 3.16, 48.18], [1.67, 5.3, 48.76], [-5.77, 5.99, 46.79], [-5.8, 8.3, 46.67], [1.77, 2.94, 44.75], [-0.42, 2.2, 44.8], [0.7, 5.99, 42.86], [-5.8, 8.3, 42.86], [1.78, 2.93, 40.94], [1.76, 5.24, 40.94], [-5.78, 5.99, 39.01], [-5.8, 8.3, 39.01], [1.78, 2.93, 37.09], [-0.4, 2.19, 37.09], [-5.79, 6.05, 35.22], [-5.87, 8.35, 35.12], [1.72, 2.91, 33.12], [-0.44, 2.15, 33.15], [-5.56, 5.79, 31.29], [-5.76, 8.25, 31.22]], "relaxed_positions_A": [[-0.01, 6.57, 8.02], [-2.17, 7.85, 7.24], [-2.16, 9.14, 9.58], [-4.32, 4.57, 9.7], [-4.32, 6.12, 11.85], [-2.16, 7.66, 11.81], [-2.16, 9.16, 13.99], [-4.32, 10.69, 13.99], [-4.32, 6.11, 16.15], [-2.16, 7.64, 16.15], [-2.16, 9.16, 18.31], [-4.32, 10.69, 18.31], [-4.32, 6.11, 20.47], [-2.16, 7.64, 20.47], [-2.16, 9.16, 22.63], [-4.32, 10.69, 22.63], [-4.32, 6.06, 24.83], [-2.18, 7.6, 24.74], [-2.19, 9.1, 26.86], [-4.24, 10.72, 26.89], [-4.27, 5.79, 29.21], [-2.44, 7.75, 29.06], [-4.33, 6.57, 8.02], [-6.49, 7.85, 7.24], [-6.48, 9.14, 9.58], [-4.32, 10.68, 9.7], [0.0, 0.01, 11.85], [-6.48, 7.66, 11.81], [-6.48, 9.16, 13.99], [0.0, 4.58, 13.99], [0.0, 0.0, 16.15], [-6.48, 7.64, 16.15], [2.16, 3.05, 18.31], [0.0, 4.58, 18.31], [0.0, 0.0, 20.47], [-6.48, 7.64, 20.47], [-6.48, 9.16, 22.63], [0.0, 4.58, 22.63], [0.03, 0.05, 24.77], [-6.45, 7.68, 24.85], [2.12, 3.31, 26.91], [-0.12, 4.65, 27.02], [-8.46, 6.11, 29.06], [-6.3, 7.6, 28.77], [-0.01, 0.46, 8.02], [-2.17, 1.74, 7.24], [-2.16, 3.03, 9.58], [0.0, 4.57, 9.7], [0.0, 6.12, 11.85], [-2.16, 1.55, 11.81], [-2.16, 3.05, 13.99], [-4.32, 4.58, 13.99], [0.0, 6.11, 16.15], [2.16, 7.64, 16.15], [-2.16, 3.05, 18.31], [-4.32, 4.58, 18.31], [0.0, 6.11, 20.47], [2.16, 7.64, 20.47], [-2.16, 3.05, 22.63], [-4.32, 4.58, 22.63], [-0.03, 6.1, 24.8], [2.16, 7.61, 24.76], [-2.16, 2.94, 26.95], [-4.32, 4.46, 26.94], [-0.2, 6.42, 29.06], [-1.99, 1.43, 29.14], [-0.69, 9.27, 48.18], [-4.8, 5.3, 48.76], [0.71, 5.99, 46.78], [0.69, 8.3, 46.67], [-0.38, 9.05, 44.75], [-2.57, 8.31, 44.8], [-5.78, 5.99, 42.86], [0.68, 8.3, 42.86], [-0.38, 9.05, 40.93], [-4.72, 5.24, 40.93], [0.7, 5.99, 39.01], [0.68, 8.3, 39.01], [-0.38, 9.05, 37.09], [-2.56, 8.3, 37.09], [0.73, 5.97, 35.18], [0.71, 8.27, 35.23], [-0.52, 9.14, 33.5], [-2.65, 8.29, 33.26], [0.52, 6.36, 31.92], [0.38, 8.54, 31.55], [3.63, 6.21, 48.18], [-0.48, 2.25, 48.76], [-3.61, 9.04, 46.78], [-3.63, 11.35, 46.67], [3.94, 6.0, 44.75], [1.75, 5.26, 44.8], [-1.46, 2.94, 42.86], [-3.64, 11.35, 42.86], [3.94, 5.99, 40.93], [-0.4, 2.19, 40.93], [-3.62, 9.05, 39.01], [-3.64, 11.35, 39.01], [3.94, 5.99, 37.09], [1.76, 5.24, 37.09], [-3.68, 9.04, 35.19], [-3.63, 11.36, 35.14], [4.07, 5.97, 33.14], [1.88, 5.22, 33.27], [-3.46, 8.94, 31.16], [-3.52, 11.29, 31.18], [-2.85, 6.21, 48.18], [-2.64, 8.36, 48.76], [-1.45, 2.93, 46.78], [-1.47, 5.24, 46.67], [-2.54, 6.0, 44.75], [-4.73, 5.26, 44.8], [-3.62, 9.05, 42.86], [-1.48, 5.24, 42.86], [-2.54, 5.99, 40.93], [-2.56, 8.3, 40.93], [-1.46, 2.94, 39.01], [-1.48, 5.24, 39.01], [-2.54, 5.99, 37.09], [-4.72, 5.24, 37.09], [-1.42, 2.92, 35.13], [-1.46, 5.23, 35.13], [-2.48, 5.98, 33.15], [-4.68, 5.31, 33.36], [-1.7, 2.9, 31.31], [-1.31, 5.19, 31.2], [1.47, 3.16, 48.18], [1.68, 5.3, 48.76], [-5.77, 5.99, 46.78], [-5.79, 8.3, 46.67], [1.78, 2.94, 44.75], [-0.41, 2.2, 44.8], [0.7, 5.99, 42.86], [-5.8, 8.3, 42.86], [1.78, 2.94, 40.93], [1.76, 5.24, 40.93], [-5.78, 5.99, 39.01], [-5.8, 8.3, 39.01], [1.78, 2.94, 37.09], [-0.4, 2.19, 37.09], [-5.8, 6.06, 35.22], [-5.87, 8.35, 35.11], [1.73, 2.91, 33.09], [-0.43, 2.16, 33.15], [-5.51, 5.76, 31.28], [-5.76, 8.26, 31.19]], "largest_force_eV_per_A": 0.016}, "run_times": ["structure search with the learned potential PET-MAD and D3 (146 atoms): 263 s on 16 vCPUs (AMD EPYC).", "r²SCAN+rVV10 potentials and edges of a bulk crystal in our DFT code, 2 runs (2 atoms): 4 s each on 16 vCPUs (AMD EPYC).", "HSE06 band edges of a bulk crystal in our DFT code, 2 runs (2 atoms): 8 to 9 s each on 16 vCPUs (AMD EPYC, Intel Xeon).", "r²SCAN+rVV10 relaxation of a slab in our DFT code, 3 runs (66 to 146 atoms): 58 to 157 s each on 16 vCPUs (AMD EPYC, Intel Xeon).", "r²SCAN+rVV10 single point of a slab in our DFT code, 3 runs (66 to 146 atoms): 40 to 259 s each on 16 vCPUs (AMD EPYC, Intel Xeon)."]}